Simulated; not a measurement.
{"series": "Reactions with Al(CH3)2Cl in the gas: exchange of ligands, by its Al–Cl, at a precursor's F", "what_changes": "the precursor, which may be a fragment of one or the product of its earlier exchanges, and may never have been made", "about": "These values are gathered from the members' own records, and the series may have further members that aren't given here. A pair of members is compared in the methods that have both. The methods disagree on it if two put it in opposite orders, each by more than any stated margin, and it's otherwise too close to tell if one is within that margin. Signs are counted likewise. A percentage is null where the mean size is within the margin. Agreement between methods doesn't show that they're right.", "quantities": [{"quantity": "the reaction's enthalpy at 298 K, in kJ/mol", "methods_and_checks": ["Single points in def2-TZVPD in PySCF, on ωB97X-D3(BJ) structures (or in a few cases ωB97X-V's) that the learned potential OrbMol-v2 proposed, with harmonic thermal terms. Each is one reaction of free molecules in the gas, which was listed by rule, and the pair may react faster in another way. Against measurements on small molecules, ωB97M-V missed three of our five marks. Its reaction enthalpies are off by 7 kJ/mol on average (8%) in 27 cases with no transition metal, which passed, and by 20 (24%) in 14 with one, which missed. Its 16 rates of abstraction are off threefold on average, which passed. Its 12 other rates are off twentyfold, and their changes between like cases by 106%, which missed. The worst are its only two of transition metals: Ti(NMe2)4 with NH3 is ten million times too slow, for no known reason, and Fe(CO)4 with H2, which changes spin, 20,000 times too fast. Its 20 activation energies are off by 7 kJ/mol (42%), which missed. In that order CCSD(T), which lacks that Ti case, is off by 6%, 16%, elevenfold, eightfold and 21%. Four more cases have no calculated rate. Nearly all the rates are of silanes and germanes, and none is of Mo, W, Ru, Rh or Ir, nor of an exchange between centres, a silylation, an addition to an oxo or a transfer of O."], "members": [{"member": "AlF3 + Al(CH3)2Cl → AlClF2 + Al(CH3)2F", "note": "Its own record has doubts.", "ωB97M-V": -0.8, "PW6B95-D3(BJ)": -0.5, "PBE0-D3(BJ)": 0.5, "r²SCAN-D4": -0.6}, {"member": "GaF3 + Al(CH3)2Cl → GaClF2 + Al(CH3)2F", "note": "Its own record has doubts.", "ωB97M-V": -57.8, "PW6B95-D3(BJ)": -58.3, "PBE0-D3(BJ)": -55.9, "r²SCAN-D4": -56.7}, {"member": "HfF4 + Al(CH3)2Cl → HfClF3 + Al(CH3)2F", "note": "Its own record has doubts.", "ωB97M-V": -1.2, "PW6B95-D3(BJ)": -2.8, "PBE0-D3(BJ)": 0.0, "r²SCAN-D4": -1.1}, {"member": "InF3 + Al(CH3)2Cl → InClF2 + Al(CH3)2F", "note": "Its own record has doubts.", "ωB97M-V": -83.9, "PW6B95-D3(BJ)": -85.7, "PBE0-D3(BJ)": -82.7, "r²SCAN-D4": -82.0}, {"member": "IrF6 + Al(CH3)2Cl → IrClF5 + Al(CH3)2F (IrF6 as a quartet) (IrClF5 as a quartet)", "note": "Its own record has doubts.", "ωB97M-V": -52.7, "PW6B95-D3(BJ)": -63.5, "PBE0-D3(BJ)": -57.4, "r²SCAN-D4": -56.1}, {"member": "MoF5 + Al(CH3)2Cl → MoClF4 + Al(CH3)2F", "note": "Its own record has doubts.", "ωB97M-V": -23.2, "PW6B95-D3(BJ)": -30.0, "PBE0-D3(BJ)": -25.6, "r²SCAN-D4": -25.7}, {"member": "MoF6 + Al(CH3)2Cl → MoClF5 + Al(CH3)2F", "ωB97M-V": 11.4, "PW6B95-D3(BJ)": 0.1, "PBE0-D3(BJ)": 5.3, "r²SCAN-D4": 5.6}, {"member": "MoO2F2 + Al(CH3)2Cl → MoO2ClF + Al(CH3)2F", "ωB97M-V": -20.7, "PW6B95-D3(BJ)": -25.9, "PBE0-D3(BJ)": -22.3, "r²SCAN-D4": -21.1}, {"member": "MoOF4 + Al(CH3)2Cl → MoOClF3 + Al(CH3)2F", "ωB97M-V": -1.1, "PW6B95-D3(BJ)": -8.5, "PBE0-D3(BJ)": -4.1, "r²SCAN-D4": -2.7}, {"member": "NbF5 + Al(CH3)2Cl → NbClF4 + Al(CH3)2F", "note": "Its own record has doubts.", "ωB97M-V": 8.2, "PW6B95-D3(BJ)": 2.1, "PBE0-D3(BJ)": 6.2, "r²SCAN-D4": 5.6}, {"member": "PtF6 + Al(CH3)2Cl → PtClF5 + Al(CH3)2F (PtF6 as a triplet) (PtClF5 as a triplet)", "note": "Its own record has doubts.", "ωB97M-V": -102.1, "PW6B95-D3(BJ)": -108.0, "PBE0-D3(BJ)": -99.9, "r²SCAN-D4": -94.2}, {"member": "ReF6 + Al(CH3)2Cl → ReClF5 + Al(CH3)2F", "note": "Its own record has doubts.", "ωB97M-V": -11.1, "PW6B95-D3(BJ)": -19.7, "PBE0-D3(BJ)": -15.4, "r²SCAN-D4": -15.4}, {"member": "RhF6 + Al(CH3)2Cl → RhClF5 + Al(CH3)2F (RhF6 as a quartet) (RhClF5 as a quartet)", "note": "Its own record has doubts.", "ωB97M-V": -75.9, "PW6B95-D3(BJ)": -70.7, "PBE0-D3(BJ)": -57.2, "r²SCAN-D4": -52.0}, {"member": "RuF5 + Al(CH3)2Cl → RuClF4 + Al(CH3)2F (RuF5 as a quartet) (RuClF4 as a quartet)", "note": "Its own record has doubts.", "ωB97M-V": -82.7, "PW6B95-D3(BJ)": -90.1, "PBE0-D3(BJ)": -83.7, "r²SCAN-D4": -80.4}, {"member": "RuOF4 + Al(CH3)2Cl → RuOClF3 + Al(CH3)2F", "note": "Its own record has doubts.", "ωB97M-V": -59.9, "PW6B95-D3(BJ)": -66.5, "PBE0-D3(BJ)": -61.4, "r²SCAN-D4": -57.7}, {"member": "SiF4 + Al(CH3)2Cl → SiClF3 + Al(CH3)2F", "ωB97M-V": 30.4, "PW6B95-D3(BJ)": 31.1, "PBE0-D3(BJ)": 31.4, "r²SCAN-D4": 32.1}, {"member": "TaF5 + Al(CH3)2Cl → TaClF4 + Al(CH3)2F", "note": "Its own record has doubts.", "ωB97M-V": 9.1, "PW6B95-D3(BJ)": 4.6, "PBE0-D3(BJ)": 8.2, "r²SCAN-D4": 8.1}, {"member": "TiF4 + Al(CH3)2Cl → TiClF3 + Al(CH3)2F", "ωB97M-V": 6.6, "PW6B95-D3(BJ)": 2.1, "PBE0-D3(BJ)": 6.4, "r²SCAN-D4": 3.9}, {"member": "WF6 + Al(CH3)2Cl → WClF5 + Al(CH3)2F", "ωB97M-V": 19.4, "PW6B95-D3(BJ)": 11.0, "PBE0-D3(BJ)": 15.0, "r²SCAN-D4": 15.3}, {"member": "WOF4 + Al(CH3)2Cl → WOClF3 + Al(CH3)2F", "note": "Its own record has doubts.", "ωB97M-V": 4.5, "PW6B95-D3(BJ)": -1.1, "PBE0-D3(BJ)": 2.3, "r²SCAN-D4": 3.6}, {"member": "ZrF4 + Al(CH3)2Cl → ZrClF3 + Al(CH3)2F", "note": "Its own record has doubts.", "ωB97M-V": 0.8, "PW6B95-D3(BJ)": -1.9, "PBE0-D3(BJ)": 1.1, "r²SCAN-D4": -0.3}], "agreement": {"margin": 4.0, "all methods": {"on_each_member's_sign": {"agree": 13, "disagree": 0, "too_close_to_tell": 8}, "on_each_pair's_order": {"agree": 177, "disagree": 4, "too_close_to_tell": 29}}, "PW6B95-D3(BJ) against ωB97M-V": {"on_each_member's_sign": {"agree": 13, "disagree": 0, "too_close_to_tell": 8}, "on_each_pair's_order": {"agree": 180, "disagree": 1, "too_close_to_tell": 29}, "mean_difference": -4.74, "mean_absolute_difference_as_percent_of_the_mean_size": 16.9, "mean_absolute_difference_in_changes_between_members_as_percent_of_their_mean_size": 10.3}, "PBE0-D3(BJ) against ωB97M-V": {"on_each_member's_sign": {"agree": 16, "disagree": 0, "too_close_to_tell": 5}, "on_each_pair's_order": {"agree": 184, "disagree": 1, "too_close_to_tell": 25}, "mean_difference": -0.31, "mean_absolute_difference_as_percent_of_the_mean_size": 9.4, "mean_absolute_difference_in_changes_between_members_as_percent_of_their_mean_size": 9.9}, "r²SCAN-D4 against ωB97M-V": {"on_each_member's_sign": {"agree": 15, "disagree": 0, "too_close_to_tell": 6}, "on_each_pair's_order": {"agree": 186, "disagree": 3, "too_close_to_tell": 21}, "mean_difference": 0.519, "mean_absolute_difference_as_percent_of_the_mean_size": 10.8, "mean_absolute_difference_in_changes_between_members_as_percent_of_their_mean_size": 12.2}}}, {"quantity": "the enthalpy of the fastest path's highest saddle over the free reactants at 298 K, in kJ/mol", "methods_and_checks": ["Single points in def2-TZVPD in PySCF, on ωB97X-D3(BJ) structures (or in a few cases ωB97X-V's) that the learned potential OrbMol-v2 proposed, with harmonic thermal terms. Each is one reaction of free molecules in the gas, which was listed by rule, and the pair may react faster in another way. Against measurements on small molecules, ωB97M-V missed three of our five marks. Its reaction enthalpies are off by 7 kJ/mol on average (8%) in 27 cases with no transition metal, which passed, and by 20 (24%) in 14 with one, which missed. Its 16 rates of abstraction are off threefold on average, which passed. Its 12 other rates are off twentyfold, and their changes between like cases by 106%, which missed. The worst are its only two of transition metals: Ti(NMe2)4 with NH3 is ten million times too slow, for no known reason, and Fe(CO)4 with H2, which changes spin, 20,000 times too fast. Its 20 activation energies are off by 7 kJ/mol (42%), which missed. In that order CCSD(T), which lacks that Ti case, is off by 6%, 16%, elevenfold, eightfold and 21%. Four more cases have no calculated rate. Nearly all the rates are of silanes and germanes, and none is of Mo, W, Ru, Rh or Ir, nor of an exchange between centres, a silylation, an addition to an oxo or a transfer of O."], "members": [{"member": "IrF6 + Al(CH3)2Cl → IrClF5 + Al(CH3)2F (IrF6 as a quartet) (IrClF5 as a quartet)", "note": "Its own record has doubts.", "ωB97M-V": -93.1, "PW6B95-D3(BJ)": -85.8, "PBE0-D3(BJ)": -62.3, "r²SCAN-D4": -40.0}, {"member": "MoF6 + Al(CH3)2Cl → MoClF5 + Al(CH3)2F", "ωB97M-V": 14.3, "PW6B95-D3(BJ)": 5.0, "PBE0-D3(BJ)": 13.1, "r²SCAN-D4": 9.4}, {"member": "ReF6 + Al(CH3)2Cl → ReClF5 + Al(CH3)2F", "note": "Its own record has doubts.", "ωB97M-V": -1.0, "PW6B95-D3(BJ)": -5.0, "PBE0-D3(BJ)": 2.4, "r²SCAN-D4": -9.9}, {"member": "RuOF4 + Al(CH3)2Cl → RuOClF3 + Al(CH3)2F", "note": "Its own record has doubts.", "ωB97M-V": -38.4, "PW6B95-D3(BJ)": -43.5, "PBE0-D3(BJ)": -39.8, "r²SCAN-D4": -54.7}, {"member": "SiF4 + Al(CH3)2Cl → SiClF3 + Al(CH3)2F", "ωB97M-V": 15.9, "PW6B95-D3(BJ)": 13.4, "PBE0-D3(BJ)": 17.5, "r²SCAN-D4": 13.2}, {"member": "WF6 + Al(CH3)2Cl → WClF5 + Al(CH3)2F", "ωB97M-V": 28.0, "PW6B95-D3(BJ)": 20.0, "PBE0-D3(BJ)": 29.5, "r²SCAN-D4": 23.7}], "agreement": {"margin": 4.0, "all methods": {"on_each_member's_sign": {"agree": 5, "disagree": 0, "too_close_to_tell": 1}, "on_each_pair's_order": {"agree": 13, "disagree": 1, "too_close_to_tell": 1}}, "PW6B95-D3(BJ) against ωB97M-V": {"on_each_member's_sign": {"agree": 5, "disagree": 0, "too_close_to_tell": 1}, "on_each_pair's_order": {"agree": 14, "disagree": 0, "too_close_to_tell": 1}, "mean_difference": -3.6, "mean_absolute_difference_as_percent_of_the_mean_size": 19.0, "mean_absolute_difference_in_changes_between_members_as_percent_of_their_mean_size": 12.8}, "PBE0-D3(BJ) against ωB97M-V": {"on_each_member's_sign": {"agree": 5, "disagree": 0, "too_close_to_tell": 1}, "on_each_pair's_order": {"agree": 14, "disagree": 0, "too_close_to_tell": 1}, "mean_difference": 5.78, "mean_absolute_difference_as_percent_of_the_mean_size": 20.9, "mean_absolute_difference_in_changes_between_members_as_percent_of_their_mean_size": 22.3}, "r²SCAN-D4 against ωB97M-V": {"on_each_member's_sign": {"agree": 5, "disagree": 0, "too_close_to_tell": 1}, "on_each_pair's_order": {"agree": 13, "disagree": 1, "too_close_to_tell": 1}, "mean_difference": 2.67, "mean_absolute_difference_as_percent_of_the_mean_size": 47.3, "mean_absolute_difference_in_changes_between_members_as_percent_of_their_mean_size": 46.7}}}]}